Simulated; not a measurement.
{"formula": "Al2SnS4", "space_group": "Cccm", "property": "Bader charges", "method": {"name": "r²SCAN, with Bader's analysis of the density", "program": "our DFT code", "known_error": "In our tests on over 100 crystals, our DFT code's and VASP's mean charges of an element differed by 0.01 e in the median, and by about 0.3 e at most, in perchlorates, where our DFT code's match a calculation with all the electrons."}, "notes": ["A Bader charge is not an oxidation state: in a salt it's usually smaller, and in an alloy it also counts how the atoms share the space.", "Our own script averages the atoms' charges, and gives any maximum of the density on a bond between two like atoms of a non-metal or metalloid to those atoms.", "The values leave out spin–orbit coupling.", "The remaining notes are on the crystal's structure and ground state.", "The gap in r²SCAN is typically 20 to 30% too narrow, by our tests."], "structure": {"cell": {"a": 5.939, "b": 10.338, "c": 10.358}, "sites": [["Al", "8l", 0.0013, 0.2622, 0], ["Sn", "4a", 0, 0, 0.25], ["S", "8k", 0.25, 0.25, 0.1651], ["S", "8l", 0.2312, 0.9141, 0]], "relaxed_in": "r²SCAN", "starting_structure": "a guess, made by putting other elements into another crystal's structure, and relaxing or resizing it with learned potentials"}, "values": {"mean_charges_e": {"Al": 2.35, "Sn": 1.2, "S": -1.47}, "mean_basin_volumes_Å3": {"Al": 5.1, "Sn": 23.5, "S": 30.9}}, "ground_state": {"method": "r²SCAN", "program": "our DFT code", "energy_above_hull_meV_per_atom": 38, "magnetic_order": "none"}, "run_times": {"this_property": ["Our DFT code, r²SCAN single point with Bader charges (14 atoms, 120 k-points): 21 s on 4 vCPUs (AMD EPYC)."]}}